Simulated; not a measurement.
{"formula": "KCm2NbO6", "space_group": "C2/m", "property": "effective masses", "method": {"name": "r²SCAN without spin–orbit coupling or phonons, as the bare bands' conductivity masses, averaged over each edge's carriers at 300 K", "program": "The DFT code and BoltzTraP2 26.3.1"}, "notes": ["A carrier's mass is the harmonic mean over directions.", "The distance to the next band is the least at one k-point, among the states within 0.1 eV of the edge.", "The moments are held in their order, which a real crystal may have lost at 300 K. Another order, even of nearly the same energy, can halve or double a heavy mass.", "Values are capped at 50 mₑ. A heavier mass is only rough, and the interpolation's noise can make it far too light.", "In reality an actinide's 5f bands are much changed by spin–orbit coupling and by correlation, which are left out, so the figures for any edge that is made of them are only a rough guide.", "The remaining notes are on the crystal's structure and ground state.", "Nearly all the compounds of Cm from which the hull is built are copies of like elements' compounds, so a missing competing phase is likelier than usual.", "The gap in r²SCAN is typically 20 to 30% too narrow, by our tests.", "With spin–orbit coupling a gap in r²SCAN is usually too narrow, so it needn't be nearer the real one than the gap without.", "r²SCAN can choose the wrong magnetic order, or give one to a crystal that really has none."], "caution": "Some of these results are doubtful; see the notes after them.", "structure": {"cell": {"a": 12.536, "b": 5.686, "c": 8.716, "beta": 105.95}, "sites": [["K", "4i", 0.1155, 0, 0.4784], ["Cm", "4i", 0.1292, 0, 0.9295], ["Cm", "4i", 0.4115, 0, 0.7969], ["Nb", "4i", 0.3411, 0, 0.2973], ["O", "4g", 0, 0.2509, 0], ["O", "4i", 0.3265, 0, 0.5009], ["O", "8j", 0.0479, 0.2667, 0.7091], ["O", "8j", 0.2348, 0.2343, 0.168]], "relaxed_in": "r²SCAN", "starting_structure": "a guess, made by putting other elements into another crystal's structure, with its cell estimated from like compounds, by learned potentials and a fit to DFT's volumes"}, "values": {"electron_mass_mₑ": 3.5, "electron_masses_by_direction_mₑ": {"along b": 1.3, "at 19° from [101]": 18, "at 2° from [10−1]": 31}, "electron_density_of_states_mass_mₑ": 5.2, "effective_density_of_conduction_states_at_300_K_per_cm3": 3e+20, "distance_to_the_next_conduction_band_of_its_spin_eV": 0.03, "hole_mass_mₑ": 5.0, "hole_masses_by_direction_mₑ": {"along b": 1.7, "at 16° from [101]": "over 50", "at 5° from [10−1]": "over 50"}, "hole_density_of_states_mass_mₑ": 6.4, "effective_density_of_valence_states_at_300_K_per_cm3": 4.1e+20, "distance_to_the_next_valence_band_of_its_spin_eV": 0.33}, "ground_state": {"method": "r²SCAN", "program": "dft", "energy_above_hull_meV_per_atom": 0, "magnetic_order": "antiferromagnetic"}, "notes_on_the_results": {"notes": ["Holes: 1.71 mₑ along b, 120 at 16° from [101] and 460 at 5° from [10−1], with a harmonic mean of 5.04. Their density-of-states mass, with all bands and valleys, is 6.43 mₑ. At the edge's own wavevector, the next band of its spin lies 0.46 eV lower. Among the states within 0.1 eV of the edge, that vertical distance falls to about 0.33 eV.", "The magnetic cell is twice as large as the crystal's primitive cell. That folds the bands, so the next band can be the same one, brought from another wavevector.", "The remaining notes are on the crystal's structure and ground state.", "The ground state's band edges weren't searched for again with spin–orbit coupling, so its gap with that may be too wide."], "on_the_method": {"known_error": "We have no test on magnets or on bands as narrow as its electrons' and holes', whose masses depend strongly on the functional, and whose real carriers often hop as small polarons."}}, "run_times": {"this_property": ["r²SCAN single point with band energies, 9 runs (40 atoms, 81 k-points, spin-polarised): from 55 s (bands at 35 k-points) to 9.9 min (bands at 160 k-points) on 16 vCPUs, summing to 45 min.", "BoltzTraP2, band interpolation and Boltzmann transport (40 atoms, 18 bands, 447 irreducible k-points): 6 s on 4 vCPUs (AMD EPYC).", "Together these used 12 vCPU-hours."]}}